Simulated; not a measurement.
{"property": "cleavage", "host": "CaO", "host_structure": "rock-salt", "plane": "(1 0 0)", "series": ["The cleavage of rock-salt CaO", "The cleavage of rock-salt crystals on (1 0 0)"], "definition": "The work of separation is the energy to part the crystal at a cut, per unit area, and so is the sum of the two new faces' energies. The rigid one moves the two sides apart with no atom relaxed, and the traction is its slope with the opening. The cut is the one with the lowest relaxed work that was found in the plane's own cell, and the lowest work also counts any wider cell that was searched. Griffith's toughness is the stress intensity at which a sharp mode-I crack on this plane releases the lowest work, by anisotropic elasticity in plane strain. It is given as a range over the directions of the crack's front. It leaves out lattice trapping and plastic flow, so a ductile metal's real toughness is far higher. The z axis is the plane's normal, so a slab's upper face is (1 0 0).", "method": "r²SCAN in VASP 6.6.1 (a patched build), on 14 atoms that are 16.8 Å thick, in a cell of 3.39 × 3.39 Å, with about 12.5 Å of vacuum once they're apart. The learned potential PET-MAD ranked 2 cuts of the plane's own cell, and searched the lowest for other forms, in 34 relaxations from shakes and bursts of heat. It searched 2 doubled cells and the 2×2 one likewise, for reconstructions and stepped cuts, in 1163 more. r²SCAN then relaxed the starts that are listed, and every value and structure here is DFT's. No atom was added or removed, and a reconstruction of a longer period would be missed. Forms in which N or O pairs as in a molecule were left out, where there was any other. Proposed forms in which a layer peels off were left out, since in a metastable crystal they begin another phase. So were clean faces on which the search's heat or hard shakes had put an atom on another element's site, or sunk one metal below another, which takes diffusion. The slab's middle, with 2 of its atoms, was held as in the crystal. The rest was relaxed on 18 k-points, and the energy is on 49 k-points, with Gaussian smearing of 0.07 eV and, where its faces differ, a dipole correction. A relaxation had that only if the slab has a gap and its two vacuum levels differ by over 1 eV. The closed cell has the same points in the plane, and its cut was opened by lengthening its third vector. All values are from plane waves to 600 eV and the PAW datasets Ca_sv_GW and O_GW_new. Stresses were corrected for the basis's Pulay stress. Moments, parallel on each face, were tried on the atoms that lose bonds, in the rigid cut and in any low slab with a gap under 0.6 eV. A magnetic state is given if it's over 4 meV lower, so where moments are just setting in, a traction can be too high by a few per cent of the peak. PBEsol and r²SCAN+rVV10 repeated the key energies, and the traction at r²SCAN's peak, as single points on its structures, strained to their own lattices, but for r²SCAN+rVV10, which is on r²SCAN's. HSE06 repeated the relaxed work on the unstrained structures and 25 k-points, with r²SCAN's change to the finer mesh added. The other functionals had the starting moments of r²SCAN's magnetic states, and tried no others. Bader's charges are from critic2. Neighbours are listed out to 2.92 Å, or to 1.22 times the nearest one's distance if that is more, and gaps are those on the k-mesh. There is no spin–orbit coupling, zero-point motion or temperature.", "known_errors": "On the cases calculated so far, the main method missed its check against published measurements, most of them taken from abstracts or at second hand: Griffith's toughness was off by 31% (0.18 MPa√m) at the median of 37 measured planes of brittle crystals, and too low in 25, and the order was right in 92% of the pairs whose measurements differ by over 30%. The plane of lowest toughness was one that is seen to cleave most readily in 36 of 47 crystals. In a sample of planes, a finer k-mesh or a thicker slab moved the work by under 1%, but by 3% where a face reconstructs deeply. Single points in a second code, our DFT code, on the same structures gave most works within 2%, and all within about 4%. With dispersion a slab still attracts its images: twice the vacuum raised such functionals' works by up to 0.013 J/m², which is 3% of a layered crystal's. A harder search of the wider cells was then added wherever a wider form competes, except in metallic elements, but such a plane may have a still lower one. The traction is that of the cut of the lowest rigid work, and on the learned potential another cut's peak is over 10% lower in 4% of planes.", "rigid_work_of_separation_J_per_m2": {"r2SCAN": 1.6, "PBEsol": 1.478, "r2SCAN+rVV10": 1.913}, "relaxed_work_of_separation_J_per_m2": {"r2SCAN": 1.578, "PBEsol": 1.455, "r2SCAN+rVV10": 1.885, "HSE06": 1.409}, "agreement_on_the_lowest_work": "The methods span 0.476 J/m², or 30% of their mean size.", "peak_traction_GPa": {"r2SCAN": 12.5, "PBEsol": 12.0, "r2SCAN+rVV10": 13.7}, "agreement_on_the_traction": "The methods span 1.7 GPa, or 13% of their mean size.", "opening_at_the_peak_r2SCAN_ang": 0.45, "Griffith_toughness_r2SCAN_MPa_sqrt_m": [0.58, 0.58], "stiffness_along_the_normal_r2SCAN_GPa": 231, "cut": {"bonds_broken_in_the_cell": "2 Ca–O of 2.40 Å", "outermost_atoms": "1 Ca + 1 O on both faces", "gap_between_its_atomic_planes_ang": 2.4, "bonds_broken_per_nm2": 17.4, "rigid_work_per_broken_bond_r2SCAN_eV": 0.57}, "perfect_crystal_r2SCAN": {"space_group": "Fm-3m (225)", "conventional_cell_to_which_the_indices_refer": {"a_ang": 4.792}, "gap_eV": 4.2, "atoms": [{"element": "Ca", "neighbours_ang": "6 O at 2.396", "bader_charge_e": 1.52}, {"element": "O", "neighbours_ang": "6 Ca at 2.396", "bader_charge_e": -1.52}]}, "rigid_opening_r2SCAN": {"columns": ["opening_ang", "energy_J_per_m2", "traction_GPa", "gap_eV"], "rows": ["0 | 0.0 | 0.0 | 4.3", "0.15 | 0.072 | 8.54 | 4.26", "0.3 | 0.229 | 11.8 | 4.22", "0.45 | 0.415 | 12.5 | 4.19", "0.6 | 0.599 | 11.9 | 4.16", "0.8 | 0.82 | 10.2 | 4.14", "1.05 | 1.043 | 7.75 | 4.12", "1.4 | 1.262 | 4.96 | 3.79", "1.9 | 1.441 | 2.46 | 3.39", "2.6 | 1.547 | 0.86 | 3.11", "3.6 | 1.59 | 0.21 | 3.04", "apart | 1.6 | – | 3.51"]}, "starts_on_the_coarser_mesh_r2SCAN": [{"start": "the rigid cut", "work_J_per_m2": 1.58, "ended": "as the one given"}, {"start": "a shake of the best", "work_J_per_m2": 1.58}], "relaxed_slab_r2SCAN": {"slab_gap_eV": 3.44, "ionisation_energy_of_the_highest_filled_level_which_may_be_a_surface_state_eV": 4.24, "outermost_atoms_of_either_face": [{"element": "Ca", "depth_ang": 0.0, "moved_outwards_ang": -0.03, "moved_sideways_ang": 0.0, "neighbours_ang": "1 O at 2.357, 4 O at 2.396", "bader_charge_e": 1.54}, {"element": "O", "depth_ang": 0.02, "moved_outwards_ang": -0.05, "moved_sideways_ang": 0.0, "neighbours_ang": "1 Ca at 2.342, 4 Ca at 2.396", "bader_charge_e": -1.54}, {"element": "O", "depth_ang": 2.36, "moved_outwards_ang": 0.01, "moved_sideways_ang": 0.0, "neighbours_ang": "1 Ca at 2.357, 4 Ca at 2.396, 1 Ca at 2.407", "bader_charge_e": -1.51}, {"element": "Ca", "depth_ang": 2.37, "moved_outwards_ang": 0.0, "moved_sideways_ang": 0.0, "neighbours_ang": "1 O at 2.342, 5 O at 2.397", "bader_charge_e": 1.51}], "structure": {"cell_ang": [[3.388, 0.0, 0.0], [0.0, 3.388, 0.0], [0.0, 0.0, 26.9]], "atoms_ang": ["Ca 1.694 1.694 6.278", "O -3.388 0.000 6.301", "Ca 3.388 3.388 8.643", "O -1.694 1.694 8.634", "Ca 5.082 5.082 11.041", "O 0.000 3.388 11.043", "Ca 6.776 6.776 13.437", "O 1.694 5.082 13.437", "Ca 8.471 8.471 15.834", "O 3.388 6.776 15.832", "Ca 10.165 10.165 18.232", "O 5.082 8.471 18.240", "Ca 11.859 11.859 20.597", "O 6.776 10.165 20.574"]}}, "run_times": ["r²SCAN relaxation of the crystal, in VASP (2 atoms): 82 s on 16 vCPUs (AMD EPYC).", "a search of cuts and their faces on the learned potential PET-MAD (14 atoms): 92 s on 16 vCPUs (AMD EPYC).", "r²SCAN relaxation of a slab, in VASP (14 atoms): 242 s on 16 vCPUs (AMD EPYC).", "r²SCAN relaxation of a slab, from a shake, in VASP (14 atoms): 342 s on 16 vCPUs (Intel Xeon).", "r²SCAN single point of the closed cell, in VASP, 2 runs (14 atoms): 30 to 47 s each on 16 vCPUs (AMD EPYC, Intel Xeon).", "r²SCAN single point of a slab, in VASP, 3 runs (14 atoms): 79 to 361 s each on 16 vCPUs (AMD EPYC, Intel Xeon).", "r²SCAN single point of a partly opened cut, in VASP, 10 runs (14 atoms): 69 to 98 s each on 16 vCPUs (AMD EPYC, Intel Xeon).", "PBEsol relaxation of the crystal, in VASP (2 atoms): 10 s on 16 vCPUs (AMD EPYC).", "PBEsol single point of the closed cell, in VASP (14 atoms): 20 s on 16 vCPUs (AMD EPYC).", "PBEsol single point of a slab, in VASP, 2 runs (14 atoms): 34 to 49 s each on 16 vCPUs (AMD EPYC, Intel Xeon).", "PBEsol single point of a partly opened cut, in VASP (14 atoms): 21 s on 16 vCPUs (Intel Xeon).", "r²SCAN+rVV10 single point of the closed cell, in VASP (14 atoms): 67 s on 16 vCPUs (Intel Xeon).", "r²SCAN+rVV10 single point of a slab, in VASP, 2 runs (14 atoms): 117 to 126 s each on 16 vCPUs (AMD EPYC).", "r²SCAN+rVV10 single point of a partly opened cut, in VASP (14 atoms): 97 s on 16 vCPUs (AMD EPYC).", "HSE06 single point of the closed cell, in VASP (14 atoms): 467 s on 32 vCPUs (AMD EPYC).", "HSE06 single point of a slab, in VASP (14 atoms): 846 s on 32 vCPUs (AMD EPYC).", "a search of faces in a wider cell on the learned potential PET-MAD, 3 runs (28 to 56 atoms): 498 to 2,501 s each on 16 vCPUs (AMD EPYC, Intel Xeon).", "r²SCAN phonons and stiffness of the unstrained crystal, in VASP (32 atoms): 330 s on 32 vCPUs (AMD EPYC)."]}